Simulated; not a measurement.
{"property": "nucleation of a metal on a surface: a small cluster, flat against heaped", "metal": "Sb", "atoms": 6, "substrate": "Ir(111)", "series": ["Sb clusters on Ir(111), by the number of atoms", "Clusters of 6 atoms on Ir(111), by the metal", "Clusters of 6 Sb atoms, by the substrate"], "slab": "The slab was cut from the bulk crystal, and its lowest 32 atoms are held. Its cell has 64 atoms.", "method": "Plane-wave PAW DFT, with a dipole correction, a 3×3 k-mesh and 0.15 eV of Gaussian smearing, from which the energies are extrapolated to none. r²SCAN+rVV10 (cutoff 570 eV) chose the structures. RPBE (420 eV) and PBEsol (420 eV) relaxed those again wherever they give a value, with no wider search. Each of these has its own lattice constant. In the DFT code each final energy had a search for lower electronic states with collinear spins, which doesn't try every magnetic order. There is no spin–orbit, zero-point or thermal term, and no vibrations were calculated. The free atom is in each method's lowest state, which needn't be the real atom's.", "search": "The learned potentials PET-MAD-S v1.6.0 and PET-OMat-S v1.0.0 (with D3) relaxed 200 random, grown and altered starts, and any that split or came within 4.3 Å of its periodic image was dropped. r²SCAN+rVV10 at 450 eV on a 2×2 k-mesh shifted off Γ began to relax 10 of their low structures, and went on with 3, of which 2 had the full settings. A potential also chose some of the relaxations' steps, but every structure here ends on DFT's own forces (at most 0.06 eV/Å, or 0.08 in the other relaxed methods).", "definitions": "A cluster is heaped if an atom sits on top of others, or stands over 1.2 Å above one and clearly further from the slab, so an upright one counts. Any other is called flat, and can be tilted, puckered or even three-dimensional. Either may be a saddle. One under which a bond of the slab has parted counts apart, as reacted. Reactions, alloying and defects weren't searched for. But for their difference, the energies are of the lower of flat and heaped, and a positive binding is a gain.", "known_errors": "This method missed our own marks against measurements. In r²SCAN+rVV10, dimers' binding on metals had a median error of 47% (0.09 eV; always guessing the measured median gives 34%), too strong in 6 of 14, with the right sign in 10 of 11 changes over 0.1 eV. Lone atoms' binding, nearly all on metals, had a median error of 26% (0.53 eV; always guessing the measured median gives 15%), too strong in 21 of 26, with the right sign in 48 of 62 changes over 0.1 eV. Whether the flat cluster of six is the lower gave the observed wetting in 50 of 59 pairs, and wrongly said 'wets' in 9 and 'does not wet' in 0, while guessing that metals alone are wetted gets 50. No nitride, silica or passivated face was among these. A search of twice the effort from another seed, on 25 random pairs of this sort, ended over 0.1 eV lower for 8 of 129 structures and as much higher for 1 (by at most 1.2 eV, or 11% of that one's binding against free atoms). It found 6 forms that the first hadn't, and missed 3. With a denser mesh (and a metal one layer thicker) or a wider sheet, the binding per atom of 12 clusters of four against free atoms moved by at most 0.09 eV (2%). Heaped less flat moved by at most 0.11 eV (10% of its mean size), but for one case whose new search missed the lowest heap, by 2.0 eV.", "doubts": ["Some of these results are doubtful; see the notes after them."], "energies_eV": {"heaped less flat, for the whole cluster (positive if flat is lower)": {"r²SCAN+rVV10": 3.32, "RPBE": 2.72, "PBEsol": 2.95}, "binding per atom, against lone adatoms": {"r²SCAN+rVV10": -0.26, "RPBE": -0.27, "PBEsol": -0.23}, "binding of the last atom, against a lone adatom": {"r²SCAN+rVV10": -0.73, "RPBE": -0.73, "PBEsol": -0.66}, "binding per atom, against free atoms": {"r²SCAN+rVV10": 4.56, "RPBE": 3.71, "PBEsol": 4.73}, "binding against two clusters, of 4 and 2 atoms": {"r²SCAN+rVV10": -0.92, "RPBE": -0.97, "PBEsol": -0.86}, "binding against two clusters, of 3 and 3 atoms": {"r²SCAN+rVV10": -1.04, "RPBE": -1.1, "PBEsol": -0.94}}, "agreement_on_the_sign": {"heaped less flat, for the whole cluster (positive if flat is lower)": "all 3 methods agree", "binding per atom, against lone adatoms": "all 3 methods agree"}, "structures_in_r²SCAN+rVV10": {"surface_cell_ang": [[10.84, 0.0], [5.42, 9.39]], "flat": {"shape": "planar", "raised_atoms": 0, "distances_between_neighbours_ang": [3.08, 3.09, 3.37, 3.37, 3.39, 3.39], "each_atom's_nearest_in_the_slab_ang": ["Ir 2.57, Ir 2.66, Ir 2.67", "Ir 2.57, Ir 2.67, Ir 2.67", "Ir 2.57, Ir 2.66, Ir 2.67", "Ir 2.60, Ir 2.68, Ir 2.68", "Ir 2.53, Ir 2.70, Ir 2.75", "Ir 2.53, Ir 2.70, Ir 2.75"], "heights_over_the_clean_slab's_highest_atom_but_H_ang": [2.19, 2.18, 2.19, 2.22, 2.19, 2.19], "largest_move_of_a_slab_atom_but_H_ang": 0.15, "bader_charge_e": 2.87, "atoms'_Hirshfeld_moments_muB": [0.0, 0.0, 0.0, 0.0, 0.0, 0.0], "moment_of_the_cell_muB": 0.0, "work_function_eV": 4.27, "binding_within_the_cluster_lifted_off_and_frozen_eV": 6.48, "binding_of_that_frozen_cluster_to_the_slab_eV": 20.86, "distance_to_its_periodic_image_ang": 4.7, "atoms_from_its_middle_ang": ["Sb 2.92 -1.36 -0.01", "Sb 0.00 -3.04 -0.01", "Sb -2.92 -1.36 -0.01", "Sb 0.00 1.70 0.03", "Sb 3.07 2.03 0.00", "Sb -3.07 2.03 0.00"], "nearest_slab_atoms_ang": ["Ir -4.11 2.70 -2.21", "Ir 4.11 2.70 -2.21", "Ir 0.00 -4.41 -2.19", "Ir 4.11 -2.07 -2.17", "Ir -4.11 -2.07 -2.17", "Ir 0.00 0.31 -2.17", "Ir -2.74 0.32 -2.07", "Ir 2.74 0.32 -2.07", "Ir 1.37 -2.03 -2.07", "Ir -1.37 -2.03 -2.08", "Ir -1.36 2.71 -2.05", "Ir 1.36 2.71 -2.05"]}, "heaped": {"shape": "three-dimensional", "raised_atoms": 1, "distances_between_neighbours_ang": [3.0, 3.0, 3.04, 3.04, 3.21, 3.39, 3.39, 3.42, 3.42, 3.49], "each_atom's_nearest_in_the_slab_ang": ["Ir 2.59, Ir 2.68, Ir 2.73", "Ir 4.19", "Ir 2.62, Ir 2.67, Ir 2.69", "Ir 2.62, Ir 2.67, Ir 2.69", "Ir 2.59, Ir 2.68, Ir 2.73", "Ir 2.58, Ir 2.58, Ir 2.81"], "heights_over_the_clean_slab's_highest_atom_but_H_ang": [2.22, 4.11, 2.28, 2.28, 2.22, 2.18], "largest_move_of_a_slab_atom_but_H_ang": 0.38, "bader_charge_e": 2.33, "atoms'_Hirshfeld_moments_muB": [0.0, 0.0, 0.0, 0.0, 0.0, 0.0], "moment_of_the_cell_muB": 0.0, "work_function_eV": 4.35, "binding_within_the_cluster_lifted_off_and_frozen_eV": 9.04, "binding_of_that_frozen_cluster_to_the_slab_eV": 14.99, "distance_to_its_periodic_image_ang": 4.9, "atoms_from_its_middle_ang": ["Sb 1.60 2.48 -0.33", "Sb 0.00 0.71 1.56", "Sb 1.74 -0.91 -0.27", "Sb -1.74 -0.91 -0.27", "Sb -1.60 2.48 -0.33", "Sb 0.00 -3.85 -0.37"], "nearest_slab_atoms_ang": ["Ir 1.40 -4.04 -2.53", "Ir -1.40 -4.04 -2.53", "Ir 2.78 3.05 -2.57", "Ir -2.78 3.05 -2.56", "Ir 2.78 -1.69 -2.54", "Ir -2.78 -1.69 -2.54", "Ir -1.41 0.69 -2.38", "Ir 1.41 0.69 -2.38", "Ir 0.00 3.08 -2.39", "Ir 0.00 -1.69 -2.16", "Ir 0.00 -6.38 -2.54"]}}, "lone_adatom": {"binding_against_the_free_atom_eV": {"r²SCAN+rVV10": 4.82, "RPBE": 3.98, "PBEsol": 4.97}, "in_r²SCAN+rVV10": {"each_atom's_nearest_in_the_slab_ang": ["Ir 2.61, Ir 2.61, Ir 2.61"], "heights_over_the_clean_slab's_highest_atom_but_H_ang": [2.12], "largest_move_of_a_slab_atom_but_H_ang": 0.08, "bader_charge_e": 0.59, "atoms'_Hirshfeld_moments_muB": [0.0], "moment_of_the_cell_muB": 0.0, "work_function_eV": 5.2}}, "free_atom's_unpaired_electrons": {"r²SCAN+rVV10": 3.0, "RPBE": 3.0, "PBEsol": 3.0}, "clean_slab_in_r²SCAN+rVV10": {"work_function_eV": 5.57}, "other_runs": "Those of the lone adatom, the clean slab and the other references are in this pair's record of two atoms, and each smaller cluster's in its own.", "notes_on_the_results": {"doubts": ["With 6 Sb a learned potential gave a lower structure that came too near its periodic image, such as an endless chain, so a larger cell may hold a lower and longer shape.", "The program questioned the state or energy of the flat cluster of 5 in r²SCAN+rVV10 (unconfirmed_nonmagnetic_state) and the flat cluster in r²SCAN+rVV10 (unconfirmed_nonmagnetic_state)."]}, "run_times": ["search for a cluster's structures on the learned potential PET-MAD-S v1.6.0 (70 atoms): 626 s on 8 vCPUs (AMD EPYC).", "search for a cluster's structures on the learned potential PET-OMat-S v1.0.0 (70 atoms): 311 s on 8 vCPUs (AMD EPYC).", "r²SCAN+rVV10 points of a first look at a cluster (first steps chosen on PET-MAD-S v1.6.0, corrected to them), in the DFT code, 5 runs (70 atoms): 17 to 27 s each on one H100.", "r²SCAN+rVV10 points of a first look at a cluster (first steps chosen on PET-OMat-S v1.0.0, corrected to them), in the DFT code, 5 runs (70 atoms): 16 to 17 s each on one H100.", "r²SCAN+rVV10 points that relax a cluster (first steps chosen on PET-MAD-S v1.6.0, corrected to them), in the DFT code (70 atoms): 22 s on one H100.", "r²SCAN+rVV10 points that relax a cluster, with the search for lower states (first steps chosen on PET-OMat-S v1.0.0, corrected to them), in the DFT code, 2 runs (70 atoms): 52 to 73 s each on one H100.", "RPBE points that relax a cluster, with the search for lower states (first steps chosen on PET-OMat-S v1.0.0, corrected to them), in the DFT code, 2 runs (70 atoms): 24 to 26 s each on one H100.", "PBEsol points that relax a cluster, with the search for lower states (first steps chosen on PET-OMat-S v1.0.0, corrected to them), in the DFT code, 2 runs (70 atoms): 27 to 28 s each on one H100.", "r²SCAN+rVV10 single points of a cluster lifted off its slab, with the search for lower states, in the DFT code, 2 runs (6 atoms): 15 to 17 s each on one H100."]}